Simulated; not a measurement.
{"formula": "TeS2", "space_group": "C2", "property": "orbital make-up of the electronic states", "method": {"name": "r²SCAN+rVV10, with Löwdin's projections of the states", "program": "our DFT code", "known_error": "In our tests on 61 crystals, our DFT code and VASP agreed within 0.05 eV on a centre and 1 point on a share nine times in ten, but another choice of orbitals often changes a share by 10 to 60% of itself, and typically moves a centre by 0.1 eV, or by 0.3 for an early metal's d and 0.7 for a metal's p."}, "notes": ["Our DFT code projects the states on free atoms' orbitals, made orthogonal by Löwdin's method, and our own script averages over energy, so counts and shares are approximate.", "A shell's centre is the mean energy of the middle 80% of its filled states, over all its element's atoms, and its marks are the means around their 10% and 90% points. Its count includes its share of the bonds, so a formally empty shell has one too.", "Energies are from the valence-band top, and states are counted down to −17 eV. A shell may have gaps between its marks, so its centre is a mean and needn't be a level. Weight in a distant band can pull a mark far out, and the centre too.", "The shares of the highest filled and the lowest empty state are means over any states that are degenerate with them. Those within 0.3 eV can differ, since a flatter band nearby can outweigh that state.", "The rest of the states lies in shells that aren't named, such as most elements' outer s, or in no orbital, as between the atoms.", "These states are calculated without spin–orbit coupling, which would split Te 5p.", "The remaining notes are on the crystal's structure and ground state.", "The gap in r²SCAN+rVV10 is typically 20 to 30% too narrow, by our tests."], "structure": {"cell": {"a": 7.885, "b": 4.171, "c": 4.919, "beta": 89.94}, "sites": [["Te", "2a", 0, 0, 0], ["S", "4c", 0.097, 0.6262, 0.6438]], "relaxed_in": "r²SCAN+rVV10", "starting_structure": "a guess, made by putting other elements into another crystal's structure, and relaxing or resizing it with learned potentials"}, "values": {"filled_shells": {"Te 5s": {"electrons_per_atom": 1.9, "centre_eV": -10.78, "lower_mark_eV": -14.1, "upper_mark_eV": -4.9}, "Te 5p": {"electrons_per_atom": 3.7, "centre_eV": -2.84, "lower_mark_eV": -7.8, "upper_mark_eV": -0.6}, "S 3p": {"electrons_per_atom": 4.2, "centre_eV": -3.73, "lower_mark_eV": -8.2, "upper_mark_eV": -1.0}}, "shares_within_0.3_eV_of_the_valence_band_top_percent": {"S 3p": 78, "Te 5p": 14, "Te 5s": 5, "the rest": 4}, "shares_within_0.3_eV_of_the_conduction_band_bottom_percent": {"Te 5p": 53, "S 3p": 31, "the rest": 15}, "shares_of_the_highest_filled_state_percent": {"S 3p": 84, "Te 5p": 7, "Te 5s": 5, "the rest": 3}, "shares_of_the_lowest_empty_state_percent": {"Te 5p": 56, "S 3p": 28, "the rest": 15}}, "ground_state": {"method": "r²SCAN+rVV10", "program": "our DFT code", "energy_above_hull_meV_per_atom": 52, "magnetic_order": "none"}, "run_times": {"this_property": ["Our DFT code, r²SCAN+rVV10 single point with density of states (3 atoms, 245 k-points, 2,475-point k-mesh for the density of states): 9 s on 16 vCPUs (AMD EPYC)."]}}